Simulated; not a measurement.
{"formula": "TiMn4Pt15", "space_group": "P4/mmm", "property": "plasma frequency and Fermi velocity", "method": {"name": "r²SCAN", "program": "The DFT code and BoltzTraP2 26.3.1", "known_error": "In our tests on 28 metals, its plasma frequencies missed the measured ones by 13% in the median and were mostly too high, most of all in the magnets Fe and FeSn, at 1.7 and 2.6 times the measured."}, "notes": ["BoltzTraP2 interpolated the bands from 1197 irreducible k-points. The sums over the Fermi surface are at 300 K, without spin–orbit coupling. The plasma frequency is Drude's, unscreened. All electrons are taken to have one mean free path λ, which isn't calculated. Correlations that make electrons heavier are left out.", "These are the figures of the magnetic order that is given, and can change much with that order.", "The remaining notes are on the crystal's structure and ground state.", "r²SCAN can give a metal moments that are too large, or that the real one lacks, and can choose the wrong order."], "caution": "The crystal's structure or ground state is in some doubt; see the notes after the results.", "values": {"plasma_frequency_eV": 4.25, "rms_fermi_velocity_1e5_m_per_s": 3.8, "resistivity_times_mean_free_path_1e-16_ohm_m2": 11.7, "lowest_plasma_frequency_eV": 3.82, "highest_plasma_frequency_eV": 4.46, "resistivity_times_mean_free_path_along_best_axis_1e-16_ohm_m2": 10.7, "resistivity_times_mean_free_path_along_worst_axis_1e-16_ohm_m2": 14.5, "spin_polarisation_of_current_percent": 5}, "structure": {"cell": {"a": 3.912, "c": 19.556}, "sites": [["Ti", "1a", 0, 0, 0], ["Mn", "2g", 0, 0, 0.2016], ["Mn", "2g", 0, 0, 0.4002], ["Pt", "1c", 0.5, 0.5, 0], ["Pt", "2e", 0, 0.5, 0.5], ["Pt", "2h", 0.5, 0.5, 0.1996], ["Pt", "2h", 0.5, 0.5, 0.4001], ["Pt", "4i", 0, 0.5, 0.0985], ["Pt", "4i", 0, 0.5, 0.3003]], "relaxed_in": "r²SCAN", "starting_structure": "a guess, made by putting other elements into another crystal's structure, and relaxing or resizing it with learned potentials"}, "ground_state": {"method": "r²SCAN", "program": "dft", "energy_above_hull_meV_per_atom": 2, "magnetic_order": "ferromagnetic", "kind_of_order_is_decided_in_this_method": false}, "notes_on_the_results": {"notes": ["The plasma frequency is 4.46 eV in the ab plane and 3.82 along c, with a root mean square of 4.25.", "The resistivity times λ is 10.7 × 10⁻¹⁶ Ω m² in the ab plane and 14.5 along c, with a harmonic mean of 11.7.", "The mean plasma frequency is 3.08 eV for the majority spin and 2.93 eV for the minority spin, which add in squares. In these sums the two spins have 0.43 and 0.29 states per eV and atom, with root-mean-square velocities of 3.55 and 4.14 × 10⁵ m/s. With one relaxation time, the current's spin polarisation is 5%, in favour of the majority spin.", "The remaining notes are on the crystal's structure and ground state.", "The magnetic order is undecided, since the lowest states are too close to rank with confidence."]}, "run_times": {"this_property": ["r²SCAN single point with band energies, 20 runs (20 atoms, 784 k-points, spin-polarised): from 61 s (bands at 84 k-points) to 6.6 min (bands at 199 k-points) on 16 vCPUs, summing to 47 min.", "BoltzTraP2, band interpolation and Boltzmann transport, 5 runs (20 atoms): from 6 s (29 bands, 44 irreducible k-points) to 21 s (29 bands, 1,197 irreducible k-points) on 4 vCPUs, summing to 51 s.", "Together these used 13 vCPU-hours."]}}